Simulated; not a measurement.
{"series": "On CoCl₂(10-14) with one added CoCl₂ unit, one Co atom takes one THF after another", "what_changes": "their number", "about": "These values are gathered from the members' own records, and the series may have further members that aren't given here. A pair of members is compared in the methods that have both. The methods disagree on it if two put it in opposite orders, each by more than any stated margin, and it's otherwise too close to tell if one is within that margin. Signs are counted likewise. A percentage is null where the mean size is within the margin. Agreement between methods doesn't show that they're right.", "quantities": [{"quantity": "the energy to take up the last ligand, in eV", "methods_and_checks": ["A model of a step in thermal atomic layer etching. Materials and reagents are varied systematically, so this pair needn't be a known or workable etch. Each value is the energy of its equation's right side less the left, so a large positive one is a very unfavourable step. What isn't in square brackets is a gas. Each gas is the one written molecule, though some would condense or form dimers, as those of Al and Ga do strongly. Plane-wave PAW DFT, with no zero-point terms. Learned potentials proposed the structures, r²SCAN+rVV10 converged them, and any other method is a single point on those. RPBE has no dispersion term, so can put a state that dispersion binds, as it does a large adsorbed molecule, far too high. This sort of step hasn't been checked against measurements on surfaces. With two or more ligands on the atom, one search alone can miss a far lower form. "], "members": [{"member": "1", "note": "[surface] + THF → [Co with 1 THF]. It starts from a rebuilt surface, 0.15 eV below the prepared one in r²SCAN+rVV10, in which the Co atom has moved 2.9 Å and has 4 Cl as neighbours. With 1 THF, the Co atom has moved 3.8 Å from its place in the rebuilt surface. THF is tetrahydrofuran. HSE06-D3(BJ) and rev-vdW-DF2 are less sure here.", "r²SCAN+rVV10": -1.61, "HSE06-D3(BJ)": -1.69, "rev-vdW-DF2": -1.29, "RPBE": -0.63, "ωB97M-V": -1.84}, {"member": "2", "note": "[Co with 1 THF] + THF → [Co with 2 THF]. It starts from a rebuilt surface, 0.15 eV below the prepared one in r²SCAN+rVV10, in which the Co atom has moved 2.9 Å and has 4 Cl as neighbours. With 1 THF, the Co atom has moved 3.8 Å from its place in the rebuilt surface. With 2 THF, the Co atom has moved 5.7 Å from its place in the rebuilt surface. THF is tetrahydrofuran. HSE06-D3(BJ) and rev-vdW-DF2 are less sure here.", "r²SCAN+rVV10": -0.78, "HSE06-D3(BJ)": -0.7, "rev-vdW-DF2": -0.59, "ωB97M-V": -0.91}]}, {"quantity": "the energy for the atom to leave with its ligands, in eV", "methods_and_checks": ["A model of a step in thermal atomic layer etching. Materials and reagents are varied systematically, so this pair needn't be a known or workable etch. Each value is the energy of its equation's right side less the left, so a large positive one is a very unfavourable step. What isn't in square brackets is a gas. Each gas is the one written molecule, though some would condense or form dimers, as those of Al and Ga do strongly. Plane-wave PAW DFT, with no zero-point terms. Learned potentials proposed the structures, r²SCAN+rVV10 converged them, and any other method is a single point on those. RPBE has no dispersion term, so can put a state that dispersion binds, as it does a large adsorbed molecule, far too high. This sort of step hasn't been checked against measurements on surfaces. With two or more ligands on the atom, one search alone can miss a far lower form. "], "members": [{"member": "1", "note": "[Co with 1 THF] → [vacancy] + CoCl₂(THF). It starts from a rebuilt surface, 0.15 eV below the prepared one in r²SCAN+rVV10, in which the Co atom has moved 2.9 Å and has 4 Cl as neighbours. With 1 THF, the Co atom has moved 3.8 Å from its place in the rebuilt surface. HSE06-D3(BJ) and rev-vdW-DF2 are less sure here.", "r²SCAN+rVV10": 2.12, "HSE06-D3(BJ)": 2.08, "rev-vdW-DF2": 1.84, "RPBE": 0.45, "ωB97M-V": 2.15}, {"member": "2", "note": "[Co with 2 THF] → [vacancy] + CoCl₂(THF)₂. It starts from a rebuilt surface, 0.15 eV below the prepared one in r²SCAN+rVV10, in which the Co atom has moved 2.9 Å and has 4 Cl as neighbours. With 2 THF, the Co atom has moved 5.7 Å from its place in the rebuilt surface. HSE06-D3(BJ) and rev-vdW-DF2 are less sure here.", "r²SCAN+rVV10": 1.85, "HSE06-D3(BJ)": 1.81, "rev-vdW-DF2": 1.62, "RPBE": -0.2, "ωB97M-V": 1.99}], "agreement": {"margin": 0.03, "all methods but RPBE": {"on_each_member's_sign": {"agree": 2, "disagree": 0}, "on_each_pair's_order": {"agree": 1, "disagree": 0}}, "all methods": {"on_each_member's_sign": {"agree": 1, "disagree": 1}, "on_each_pair's_order": {"agree": 1, "disagree": 0}}, "HSE06-D3(BJ) against r²SCAN+rVV10": {"on_each_member's_sign": {"agree": 2, "disagree": 0}, "on_each_pair's_order": {"agree": 1, "disagree": 0}, "mean_difference": -0.04, "mean_absolute_difference_as_percent_of_the_mean_size": 2.0, "mean_absolute_difference_in_changes_between_members_as_percent_of_their_mean_size": 0.0}, "rev-vdW-DF2 against r²SCAN+rVV10": {"on_each_member's_sign": {"agree": 2, "disagree": 0}, "on_each_pair's_order": {"agree": 1, "disagree": 0}, "mean_difference": -0.255, "mean_absolute_difference_as_percent_of_the_mean_size": 12.8, "mean_absolute_difference_in_changes_between_members_as_percent_of_their_mean_size": 18.5}, "ωB97M-V against r²SCAN+rVV10": {"on_each_member's_sign": {"agree": 2, "disagree": 0}, "on_each_pair's_order": {"agree": 1, "disagree": 0}, "mean_difference": 0.085, "mean_absolute_difference_as_percent_of_the_mean_size": 4.3, "mean_absolute_difference_in_changes_between_members_as_percent_of_their_mean_size": 40.7}, "RPBE against r²SCAN+rVV10": {"on_each_member's_sign": {"agree": 1, "disagree": 1}, "on_each_pair's_order": {"agree": 1, "disagree": 0}, "mean_difference": -1.86, "mean_absolute_difference_as_percent_of_the_mean_size": 93.7, "mean_absolute_difference_in_changes_between_members_as_percent_of_their_mean_size": 140.7}}}, {"quantity": "the energy of the whole removal from this site, in eV", "methods_and_checks": ["A model of a step in thermal atomic layer etching. Materials and reagents are varied systematically, so this pair needn't be a known or workable etch. Each value is the energy of its equation's right side less the left, so a large positive one is a very unfavourable step. What isn't in square brackets is a gas. Each gas is the one written molecule, though some would condense or form dimers, as those of Al and Ga do strongly. Plane-wave PAW DFT, with no zero-point terms. Learned potentials proposed the structures, r²SCAN+rVV10 converged them, and any other method is a single point on those. RPBE has no dispersion term, so can put a state that dispersion binds, as it does a large adsorbed molecule, far too high. This sort of step hasn't been checked against measurements on surfaces. With two or more ligands on the atom, one search alone can miss a far lower form. "], "members": [{"member": "1", "note": "[surface] + THF → [vacancy] + CoCl₂(THF). It starts from a rebuilt surface, 0.15 eV below the prepared one in r²SCAN+rVV10, in which the Co atom has moved 2.9 Å and has 4 Cl as neighbours. HSE06-D3(BJ) and rev-vdW-DF2 are less sure here.", "r²SCAN+rVV10": 0.51, "HSE06-D3(BJ)": 0.39, "rev-vdW-DF2": 0.55, "RPBE": -0.17, "ωB97M-V": 0.31}, {"member": "2", "note": "[surface] + 2 THF → [vacancy] + CoCl₂(THF)₂. It starts from a rebuilt surface, 0.15 eV below the prepared one in r²SCAN+rVV10, in which the Co atom has moved 2.9 Å and has 4 Cl as neighbours. HSE06-D3(BJ) and rev-vdW-DF2 are less sure here.", "r²SCAN+rVV10": -0.55, "HSE06-D3(BJ)": -0.58, "rev-vdW-DF2": -0.27, "RPBE": -0.49, "ωB97M-V": -0.76}], "agreement": {"margin": 0.03, "all methods but RPBE": {"on_each_member's_sign": {"agree": 2, "disagree": 0}, "on_each_pair's_order": {"agree": 1, "disagree": 0}}, "all methods": {"on_each_member's_sign": {"agree": 1, "disagree": 1}, "on_each_pair's_order": {"agree": 1, "disagree": 0}}, "HSE06-D3(BJ) against r²SCAN+rVV10": {"on_each_member's_sign": {"agree": 2, "disagree": 0}, "on_each_pair's_order": {"agree": 1, "disagree": 0}, "mean_difference": -0.075, "mean_absolute_difference_as_percent_of_the_mean_size": 14.2, "mean_absolute_difference_in_changes_between_members_as_percent_of_their_mean_size": 8.5}, "rev-vdW-DF2 against r²SCAN+rVV10": {"on_each_member's_sign": {"agree": 2, "disagree": 0}, "on_each_pair's_order": {"agree": 1, "disagree": 0}, "mean_difference": 0.16, "mean_absolute_difference_as_percent_of_the_mean_size": 30.2, "mean_absolute_difference_in_changes_between_members_as_percent_of_their_mean_size": 22.6}, "ωB97M-V against r²SCAN+rVV10": {"on_each_member's_sign": {"agree": 2, "disagree": 0}, "on_each_pair's_order": {"agree": 1, "disagree": 0}, "mean_difference": -0.205, "mean_absolute_difference_as_percent_of_the_mean_size": 38.7, "mean_absolute_difference_in_changes_between_members_as_percent_of_their_mean_size": 0.9}, "RPBE against r²SCAN+rVV10": {"on_each_member's_sign": {"agree": 1, "disagree": 1}, "on_each_pair's_order": {"agree": 1, "disagree": 0}, "mean_difference": -0.31, "mean_absolute_difference_as_percent_of_the_mean_size": 69.8, "mean_absolute_difference_in_changes_between_members_as_percent_of_their_mean_size": 69.8}}}, {"quantity": "the energy of the whole removal from the bulk crystal, in eV", "methods_and_checks": ["A model of a step in thermal atomic layer etching. Materials and reagents are varied systematically, so this pair needn't be a known or workable etch. Each value is the energy of its equation's right side less the left, so a large positive one is a very unfavourable step. What isn't in square brackets is a gas. Each gas is the one written molecule, though some would condense or form dimers, as those of Al and Ga do strongly. Plane-wave PAW DFT, with no zero-point terms. Learned potentials proposed the structures, r²SCAN+rVV10 converged them, and any other method is a single point on those. RPBE has no dispersion term, so can put a state that dispersion binds, as it does a large adsorbed molecule, far too high. This sort of step hasn't been checked against measurements on surfaces. With two or more ligands on the atom, one search alone can miss a far lower form. "], "members": [{"member": "1", "note": "[Co's share of the crystal] + THF → CoCl₂(THF).", "r²SCAN+rVV10": 1.25, "HSE06-D3(BJ)": 1.36, "rev-vdW-DF2": 1.0, "RPBE": 0.23, "ωB97M-V": 1.35}, {"member": "2", "note": "[Co's share of the crystal] + 2 THF → CoCl₂(THF)₂.", "r²SCAN+rVV10": 0.2, "HSE06-D3(BJ)": 0.39, "rev-vdW-DF2": 0.18, "RPBE": -0.09, "ωB97M-V": 0.28}], "agreement": {"margin": 0.03, "all methods but RPBE": {"on_each_member's_sign": {"agree": 2, "disagree": 0}, "on_each_pair's_order": {"agree": 1, "disagree": 0}}, "all methods": {"on_each_member's_sign": {"agree": 1, "disagree": 1}, "on_each_pair's_order": {"agree": 1, "disagree": 0}}, "HSE06-D3(BJ) against r²SCAN+rVV10": {"on_each_member's_sign": {"agree": 2, "disagree": 0}, "on_each_pair's_order": {"agree": 1, "disagree": 0}, "mean_difference": 0.15, "mean_absolute_difference_as_percent_of_the_mean_size": 20.7, "mean_absolute_difference_in_changes_between_members_as_percent_of_their_mean_size": 7.6}, "rev-vdW-DF2 against r²SCAN+rVV10": {"on_each_member's_sign": {"agree": 2, "disagree": 0}, "on_each_pair's_order": {"agree": 1, "disagree": 0}, "mean_difference": -0.135, "mean_absolute_difference_as_percent_of_the_mean_size": 18.6, "mean_absolute_difference_in_changes_between_members_as_percent_of_their_mean_size": 21.9}, "ωB97M-V against r²SCAN+rVV10": {"on_each_member's_sign": {"agree": 2, "disagree": 0}, "on_each_pair's_order": {"agree": 1, "disagree": 0}, "mean_difference": 0.09, "mean_absolute_difference_as_percent_of_the_mean_size": 12.4, "mean_absolute_difference_in_changes_between_members_as_percent_of_their_mean_size": 1.9}, "RPBE against r²SCAN+rVV10": {"on_each_member's_sign": {"agree": 1, "disagree": 1}, "on_each_pair's_order": {"agree": 1, "disagree": 0}, "mean_difference": -0.655, "mean_absolute_difference_as_percent_of_the_mean_size": 90.3, "mean_absolute_difference_in_changes_between_members_as_percent_of_their_mean_size": 69.5}}}]}